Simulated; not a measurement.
{"formula": "Fr2KInBr6", "space_group": "Fm-3m", "property": "orbital make-up of the electronic states", "method": {"name": "r²SCAN+rVV10, with Löwdin's projections of the states", "program": "our DFT code", "known_error": "In our tests on 61 crystals, our DFT code and VASP agreed within 0.05 eV on a centre and 1 point on a share nine times in ten, but another choice of orbitals often changes a share by 10 to 60% of itself, and typically moves a centre by 0.1 eV, or by 0.3 for an early metal's d and 0.7 for a metal's p."}, "notes": ["Our DFT code projects the states on free atoms' orbitals, made orthogonal by Löwdin's method, and our own script averages over energy, so counts and shares are approximate.", "A shell's centre is the mean energy of the middle 80% of its filled states, over all its element's atoms, and its marks are the means around their 10% and 90% points. Its count includes its share of the bonds, so a formally empty shell has one too.", "Energies are from the valence-band top, and states are counted down to −17 eV. A shell may have gaps between its marks, so its centre is a mean and needn't be a level. Weight in a distant band can pull a mark far out, and the centre too.", "The shares of the highest filled and the lowest empty state are means over any states that are degenerate with them. Those within 0.3 eV can differ, since a flatter band nearby can outweigh that state.", "The rest of the states lies in shells that aren't named, such as most elements' outer s, or in no orbital, as between the atoms. Most metals' empty p shells aren't projected on, so their neighbours' counts and shares take in part of that weight.", "These states are calculated without spin–orbit coupling, which would split Br 4p and In 5p.", "The remaining notes are on the crystal's structure and ground state.", "Nearly all the compounds of Fr from which the hull is built are copies of like elements' compounds, so a missing competing phase is likelier than usual.", "The gap of a halide in r²SCAN+rVV10 is typically 25 to 35% too narrow, by our tests."], "values": {"filled_shells": {"K 3p": {"electrons_per_atom": 6.0, "centre_eV": -11.75, "lower_mark_eV": -12.2, "upper_mark_eV": -11.7}, "In 5s": {"electrons_per_atom": 0.9, "centre_eV": -5.6, "lower_mark_eV": -13.8, "upper_mark_eV": -4.6}, "In 5p": {"electrons_per_atom": 1.5, "centre_eV": null, "lower_mark_eV": null, "upper_mark_eV": -2.3}, "Br 4p": {"electrons_per_atom": 5.6, "centre_eV": -0.98, "lower_mark_eV": -2.7, "upper_mark_eV": -0.2}}, "shares_within_0.3_eV_of_the_valence_band_top_percent": {"Br 4p": 99, "the rest": 1}, "shares_within_0.3_eV_of_the_conduction_band_bottom_percent": {"In 5s": 45, "Br 4p": 31, "the rest": 24}, "shares_of_the_highest_filled_state_percent": {"Br 4p": 100}, "shares_of_the_lowest_empty_state_percent": {"In 5s": 44, "Br 4p": 27, "the rest": 29}}, "structure": {"cell": {"a": 11.467}, "sites": [["Fr", "8c", 0.25, 0.25, 0.25], ["K", "4a", 0, 0, 0], ["In", "4b", 0.5, 0.5, 0.5], ["Br", "24e", 0.2672, 0, 0]], "relaxed_in": "r²SCAN+rVV10", "starting_structure": "a guess, made by putting other elements into another crystal's structure, with its cell estimated from like compounds, by learned potentials and a fit to DFT's volumes"}, "ground_state": {"method": "r²SCAN+rVV10", "program": "our DFT code", "energy_above_hull_meV_per_atom": 8, "magnetic_order": "none"}, "notes_on_the_results": {"notes": ["Part of In 5p lies far down, among the s bands, which pull its lower mark down to −13.4 eV, and can pull its centre too, which comes out at −6.24 eV, so neither is given as a value.", "The highest energy at which K 3p holds most of the states is −11.68 eV, and the next band begins 6.10 eV above that."]}, "run_times": {"this_property": ["Our DFT code, r²SCAN+rVV10 single point with density of states (10 atoms, 4×4×4 k-mesh, 9×9×9 k-mesh for the density of states): 17 s on 16 vCPUs (Intel Xeon)."]}}